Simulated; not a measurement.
{"series": "Adsorption of the chlorosilanes on hydroxylated monoclinic HfO₂(-111), with 2.3 terminal OH and 2.3 bridging OH per nm², beyond DFT", "what_changes": "the number of Cl", "about": "These values are gathered from the members' own records, and the series may have further members that aren't given here. A pair of members is compared in the methods that have both. The methods disagree on it if two put it in opposite orders, each by more than any stated margin, and it's otherwise too close to tell if one is within that margin. Signs are counted likewise. A percentage is null where the mean size is within the margin. Agreement between methods doesn't show that they're right.", "quantities": [{"quantity": "adsorption energy, in eV", "methods_and_checks": ["Plane-wave PAW DFT, with one adsorbate in a periodic slab's cell. A learned potential proposed the poses, r²SCAN+rVV10 relaxed the best, and the other functionals took its lowest structure, which they relaxed again on metals and left as it was elsewhere, so another form may be lower in them. Each value is for the lowest structure found in which the adsorbate stays whole, counted from the clean slab and the free adsorbate, and is negative for binding. A member that reacted in every start, or in effect in its lowest structure, is missing. Reactions weren't searched for and no barrier was calculated, so a member with no remark on a lower product may be only metastable too. Members can also differ in their cell, as each one's coverage shows, and unlike surfaces in their slab's thickness and in how fully they're ended. The methods beyond DFT are single points on r²SCAN+rVV10's structures. The RPA takes the whole slab and PBEsol's orbitals, and rSE adds renormalised single excitations. A CCSD(T)-corrected value is RPA+rSE's on the slab, or failing that r²SCAN+rVV10's, plus CCSD(T)'s difference from it on a capped cluster."], "members": [{"member": "SiH4", "note": "0.8 per nm²; Si bonded to the surface's O at 1.71 Å; in r²SCAN+rVV10 its class is unchecked against measurements; in RPA+rSE its class is unchecked against measurements", "RPA+rSE": -0.39, "RPA": -0.24, "r²SCAN+rVV10": -0.57, "rev-vdW-DF2": -0.28, "RPBE-D3": -0.11, "HSE06-D3": -0.71, "ωB97M-V": -0.48}, {"member": "SiCl4", "note": "0.8 per nm²; Cl bonded to the surface's Hf at 2.58 Å, hydrogen-bonded; the search also met a lower product of a reaction, at -2.70 eV in r²SCAN+rVV10; in r²SCAN+rVV10 its class is unchecked against measurements; its own record has a doubt; in RPA+rSE its class is unchecked against measurements", "RPA+rSE": -1.27, "RPA": -1.12, "r²SCAN+rVV10": -1.46, "rev-vdW-DF2": -1.08, "RPBE-D3": -0.7, "HSE06-D3": -1.72, "ωB97M-V": -1.51}], "agreement": {"margin": 0.05, "all methods": {"on_each_member's_sign": {"agree": 2, "disagree": 0}, "on_each_pair's_order": {"agree": 1, "disagree": 0}}, "RPA against RPA+rSE": {"on_each_member's_sign": {"agree": 2, "disagree": 0}, "on_each_pair's_order": {"agree": 1, "disagree": 0}, "mean_difference": 0.15, "mean_absolute_difference_as_percent_of_the_mean_size": 18.1, "mean_absolute_difference_in_changes_between_members_as_percent_of_their_mean_size": 0.0}, "r²SCAN+rVV10 against RPA+rSE": {"on_each_member's_sign": {"agree": 2, "disagree": 0}, "on_each_pair's_order": {"agree": 1, "disagree": 0}, "mean_difference": -0.185, "mean_absolute_difference_as_percent_of_the_mean_size": 22.3, "mean_absolute_difference_in_changes_between_members_as_percent_of_their_mean_size": 1.1}, "rev-vdW-DF2 against RPA+rSE": {"on_each_member's_sign": {"agree": 2, "disagree": 0}, "on_each_pair's_order": {"agree": 1, "disagree": 0}, "mean_difference": 0.15, "mean_absolute_difference_as_percent_of_the_mean_size": 18.1, "mean_absolute_difference_in_changes_between_members_as_percent_of_their_mean_size": 9.1}, "RPBE-D3 against RPA+rSE": {"on_each_member's_sign": {"agree": 2, "disagree": 0}, "on_each_pair's_order": {"agree": 1, "disagree": 0}, "mean_difference": 0.425, "mean_absolute_difference_as_percent_of_the_mean_size": 51.2, "mean_absolute_difference_in_changes_between_members_as_percent_of_their_mean_size": 33.0}, "HSE06-D3 against RPA+rSE": {"on_each_member's_sign": {"agree": 2, "disagree": 0}, "on_each_pair's_order": {"agree": 1, "disagree": 0}, "mean_difference": -0.385, "mean_absolute_difference_as_percent_of_the_mean_size": 46.4, "mean_absolute_difference_in_changes_between_members_as_percent_of_their_mean_size": 14.8}, "ωB97M-V against RPA+rSE": {"on_each_member's_sign": {"agree": 2, "disagree": 0}, "on_each_pair's_order": {"agree": 1, "disagree": 0}, "mean_difference": -0.165, "mean_absolute_difference_as_percent_of_the_mean_size": 19.9, "mean_absolute_difference_in_changes_between_members_as_percent_of_their_mean_size": 17.0}}}]}